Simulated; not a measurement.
{"series": "Clusters of 3 atoms on Al(111)", "what_changes": "the metal", "about": "These values are gathered from the members' own records, and the series may have further members that aren't given here. A pair of members is compared in the methods that have both. The methods disagree on it if two put it in opposite orders, each by more than any stated margin, and it's otherwise too close to tell if one is within that margin. Signs are counted likewise. A percentage is null where the mean size is within the margin. Agreement between methods doesn't show that they're right.", "quantities": [{"quantity": "heaped less flat, for the whole cluster (positive if flat is lower), in eV", "methods_and_checks": ["Slab DFT in our DFT code, on the lowest flat and heaped clusters that a search with learned potentials and DFT found. Each semilocal method relaxed those, and any hybrid's or VASP's values are single points. A positive binding is a gain. One that breaks or much stretches a bond of the slab counts as reacted, and is used only where no other was found, or where most clusters react. A cluster is heaped if an atom sits on top of others, or stands over 1.2 Å above one and clearly further from the slab, so an upright one counts. Any other is called flat, and can be tilted, puckered or even three-dimensional. Either may be a saddle. This method missed our own marks against measurements. In r²SCAN+rVV10, dimers' binding on metals had a median error of 47% (0.09 eV; always guessing the measured median gives 34%), too strong in 6 of 14, with the right sign in 10 of 11 changes over 0.1 eV. Lone atoms' binding, nearly all on metals, had a median error of 26% (0.53 eV; always guessing the measured median gives 15%), too strong in 21 of 26, with the right sign in 48 of 62 changes over 0.1 eV. Whether the flat cluster of six is the lower gave the observed wetting in 50 of 59 pairs, and wrongly said 'wets' in 9 and 'does not wet' in 0, while guessing that metals alone are wetted gets 50. No nitride, silica or passivated face was among these. The search can miss a form's lowest cluster, and the slab, its mesh or a sheet's cell can be too small. A search of twice the effort from another seed, on 25 random pairs whose surface mostly stays intact, ended over 0.1 eV lower for 8 of 129 structures and as much higher for 1 (by at most 1.2 eV, or 11% of that one's binding against free atoms). It found 6 forms that the first hadn't, and missed 3. With a denser mesh (and a metal one layer thicker) or a wider sheet, the binding per atom of 12 clusters of four against free atoms moved by at most 0.09 eV (2%). Heaped less flat moved by at most 0.11 eV (10% of its mean size), but for one case whose new search missed the lowest heap, by 2.0 eV."], "members": [{"member": "Ag", "r²SCAN+rVV10": 0.89, "RPBE": 0.58, "PBEsol": 0.95}, {"member": "Al", "r²SCAN+rVV10": 1.22, "RPBE": 0.99, "PBEsol": 1.19}, {"member": "Au", "r²SCAN+rVV10": 1.04, "RPBE": 0.77, "PBEsol": 1.14}, {"member": "Cu", "r²SCAN+rVV10": 1.32, "RPBE": 1.02}, {"member": "In", "r²SCAN+rVV10": 0.81, "RPBE": 0.63, "PBEsol": 0.84}, {"member": "Pt", "note": "Its own record lists doubts.", "r²SCAN+rVV10": 2.75, "RPBE": 2.41, "PBEsol": 2.82}], "agreement": {"margin": 0.05, "all methods": {"on_each_member's_sign": {"agree": 6, "disagree": 0}, "on_each_pair's_order": {"agree": 12, "disagree": 0, "too_close_to_tell": 3}}, "RPBE against r²SCAN+rVV10": {"on_each_member's_sign": {"agree": 6, "disagree": 0}, "on_each_pair's_order": {"agree": 13, "disagree": 0, "too_close_to_tell": 2}, "mean_difference": -0.272, "mean_absolute_difference_as_percent_of_the_mean_size": 20.3, "mean_absolute_difference_in_changes_between_members_as_percent_of_their_mean_size": 9.6}, "PBEsol against r²SCAN+rVV10": {"on_each_member's_sign": {"agree": 5, "disagree": 0}, "on_each_pair's_order": {"agree": 9, "disagree": 0, "too_close_to_tell": 1}, "mean_difference": 0.046, "mean_absolute_difference_as_percent_of_the_mean_size": 4.3, "mean_absolute_difference_in_changes_between_members_as_percent_of_their_mean_size": 7.1}}}, {"quantity": "binding per atom, against lone adatoms, in eV", "methods_and_checks": ["Slab DFT in our DFT code, on the lowest flat and heaped clusters that a search with learned potentials and DFT found. Each semilocal method relaxed those, and any hybrid's or VASP's values are single points. A positive binding is a gain. One that breaks or much stretches a bond of the slab counts as reacted, and is used only where no other was found, or where most clusters react. A cluster is heaped if an atom sits on top of others, or stands over 1.2 Å above one and clearly further from the slab, so an upright one counts. Any other is called flat, and can be tilted, puckered or even three-dimensional. Either may be a saddle. This method missed our own marks against measurements. In r²SCAN+rVV10, dimers' binding on metals had a median error of 47% (0.09 eV; always guessing the measured median gives 34%), too strong in 6 of 14, with the right sign in 10 of 11 changes over 0.1 eV. Lone atoms' binding, nearly all on metals, had a median error of 26% (0.53 eV; always guessing the measured median gives 15%), too strong in 21 of 26, with the right sign in 48 of 62 changes over 0.1 eV. Whether the flat cluster of six is the lower gave the observed wetting in 50 of 59 pairs, and wrongly said 'wets' in 9 and 'does not wet' in 0, while guessing that metals alone are wetted gets 50. No nitride, silica or passivated face was among these. The search can miss a form's lowest cluster, and the slab, its mesh or a sheet's cell can be too small. A search of twice the effort from another seed, on 25 random pairs whose surface mostly stays intact, ended over 0.1 eV lower for 8 of 129 structures and as much higher for 1 (by at most 1.2 eV, or 11% of that one's binding against free atoms). It found 6 forms that the first hadn't, and missed 3. With a denser mesh (and a metal one layer thicker) or a wider sheet, the binding per atom of 12 clusters of four against free atoms moved by at most 0.09 eV (2%). Heaped less flat moved by at most 0.11 eV (10% of its mean size), but for one case whose new search missed the lowest heap, by 2.0 eV."], "members": [{"member": "Ag", "r²SCAN+rVV10": 0.27, "RPBE": 0.15, "PBEsol": 0.26}, {"member": "Al", "r²SCAN+rVV10": 0.36, "RPBE": 0.31, "PBEsol": 0.35}, {"member": "Au", "r²SCAN+rVV10": 0.14, "RPBE": 0.02, "PBEsol": 0.14}, {"member": "Bi", "r²SCAN+rVV10": -0.12, "RPBE": -0.14, "PBEsol": -0.09}, {"member": "Co", "note": "A reacted structure lies 1.3 eV lower in r²SCAN+rVV10. Its own record lists doubts.", "r²SCAN+rVV10": 0.58, "RPBE": 0.43}, {"member": "Cu", "r²SCAN+rVV10": 0.43, "RPBE": 0.29, "PBEsol": 0.4}, {"member": "In", "r²SCAN+rVV10": 0.17, "RPBE": 0.09, "PBEsol": 0.17}, {"member": "Ir", "note": "The surface reacts, and a lower structure may well have been missed.", "r²SCAN+rVV10": 0.58, "RPBE": 0.33, "PBEsol": 0.4}, {"member": "Mg", "note": "Its heaped form is an upright chain, and not a compact mound. Its own record lists doubts.", "r²SCAN+rVV10": 0.25, "RPBE": 0.22, "PBEsol": 0.23}, {"member": "Mn", "note": "Its own record lists doubts.", "r²SCAN+rVV10": 0.43, "RPBE": 0.47, "PBEsol": 0.66}, {"member": "Mo", "note": "A reacted structure lies 2.2 eV lower in r²SCAN+rVV10. Its own record lists doubts.", "r²SCAN+rVV10": 1.23, "RPBE": 1.22, "PBEsol": 1.4}, {"member": "Nb", "note": "Its own record lists doubts.", "r²SCAN+rVV10": 1.41, "RPBE": 1.39, "PBEsol": 1.53}, {"member": "Ni", "note": "A reacted structure lies 1.2 eV lower in r²SCAN+rVV10. Its own record lists doubts.", "r²SCAN+rVV10": 0.41, "RPBE": 0.28}, {"member": "Pd", "note": "Its own record lists doubts.", "r²SCAN+rVV10": 0.16, "RPBE": 0.07, "PBEsol": 0.17}, {"member": "Pt", "note": "Its own record lists doubts.", "r²SCAN+rVV10": 0.16, "RPBE": 0.08, "PBEsol": 0.22}, {"member": "Re", "note": "A reacted structure lies 3.0 eV lower in r²SCAN+rVV10. Its own record lists doubts.", "r²SCAN+rVV10": 1.27, "RPBE": 1.02, "PBEsol": 1.18}, {"member": "Rh", "note": "The surface reacts, and a lower structure may well have been missed.", "r²SCAN+rVV10": 0.63, "RPBE": 0.39, "PBEsol": 0.44}, {"member": "Sb", "r²SCAN+rVV10": -0.17, "RPBE": -0.18, "PBEsol": -0.12}, {"member": "Ta", "note": "Its own record lists doubts.", "r²SCAN+rVV10": 1.82, "RPBE": 1.63, "PBEsol": 1.78}, {"member": "Ti", "r²SCAN+rVV10": 0.84, "RPBE": 0.9, "PBEsol": 1.03}, {"member": "W", "note": "Its own record lists doubts.", "r²SCAN+rVV10": 1.82, "RPBE": 1.63, "PBEsol": 1.79}, {"member": "Zn", "r²SCAN+rVV10": 0.29, "RPBE": 0.16, "PBEsol": 0.26}], "agreement": {"margin": 0.04, "RPBE against r²SCAN+rVV10": {"on_each_member's_sign": {"agree": 21, "disagree": 0, "too_close_to_tell": 1}, "on_each_pair's_order": {"agree": 207, "disagree": 2, "too_close_to_tell": 22}, "mean_difference": -0.1, "mean_absolute_difference_as_percent_of_the_mean_size": 17.7, "mean_absolute_difference_in_changes_between_members_as_percent_of_their_mean_size": 16.7}, "PBEsol against r²SCAN+rVV10": {"on_each_member's_sign": {"agree": 20, "disagree": 0}, "on_each_pair's_order": {"agree": 169, "disagree": 2, "too_close_to_tell": 19}, "mean_difference": 0.0115, "mean_absolute_difference_as_percent_of_the_mean_size": 11.9, "mean_absolute_difference_in_changes_between_members_as_percent_of_their_mean_size": 17.8}}}, {"quantity": "energy per atom over the bulk metal, in eV", "methods_and_checks": ["Slab DFT in our DFT code, on the lowest flat and heaped clusters that a search with learned potentials and DFT found. Each semilocal method relaxed those, and any hybrid's or VASP's values are single points. A positive binding is a gain. One that breaks or much stretches a bond of the slab counts as reacted, and is used only where no other was found, or where most clusters react. A cluster is heaped if an atom sits on top of others, or stands over 1.2 Å above one and clearly further from the slab, so an upright one counts. Any other is called flat, and can be tilted, puckered or even three-dimensional. Either may be a saddle. This method missed our own marks against measurements. In r²SCAN+rVV10, dimers' binding on metals had a median error of 47% (0.09 eV; always guessing the measured median gives 34%), too strong in 6 of 14, with the right sign in 10 of 11 changes over 0.1 eV. Lone atoms' binding, nearly all on metals, had a median error of 26% (0.53 eV; always guessing the measured median gives 15%), too strong in 21 of 26, with the right sign in 48 of 62 changes over 0.1 eV. Whether the flat cluster of six is the lower gave the observed wetting in 50 of 59 pairs, and wrongly said 'wets' in 9 and 'does not wet' in 0, while guessing that metals alone are wetted gets 50. No nitride, silica or passivated face was among these. The search can miss a form's lowest cluster, and the slab, its mesh or a sheet's cell can be too small. A search of twice the effort from another seed, on 25 random pairs whose surface mostly stays intact, ended over 0.1 eV lower for 8 of 129 structures and as much higher for 1 (by at most 1.2 eV, or 11% of that one's binding against free atoms). It found 6 forms that the first hadn't, and missed 3. With a denser mesh (and a metal one layer thicker) or a wider sheet, the binding per atom of 12 clusters of four against free atoms moved by at most 0.09 eV (2%). Heaped less flat moved by at most 0.11 eV (10% of its mean size), but for one case whose new search missed the lowest heap, by 2.0 eV."], "members": [{"member": "Ag", "r²SCAN+rVV10": 0.51, "RPBE": 0.11, "PBEsol": 0.33}, {"member": "Al", "r²SCAN+rVV10": 0.51, "RPBE": 0.4, "PBEsol": 0.49}, {"member": "Au", "r²SCAN+rVV10": -0.02, "RPBE": -0.44, "PBEsol": -0.18}, {"member": "Co", "note": "A reacted structure lies 1.3 eV lower in r²SCAN+rVV10. Its own record lists doubts.", "r²SCAN+rVV10": 1.15, "RPBE": 0.79}, {"member": "Cu", "r²SCAN+rVV10": 0.63, "RPBE": 0.3, "PBEsol": 0.52}, {"member": "Ir", "note": "The surface reacts, and a lower structure may well have been missed.", "r²SCAN+rVV10": -1.55, "RPBE": -1.54, "PBEsol": -1.43}, {"member": "Mg", "note": "Its heaped form is an upright chain, and not a compact mound. Its own record lists doubts.", "r²SCAN+rVV10": 0.33, "RPBE": 0.3, "PBEsol": 0.29}, {"member": "Mo", "note": "A reacted structure lies 2.2 eV lower in r²SCAN+rVV10. Its own record lists doubts.", "r²SCAN+rVV10": 2.17, "RPBE": 1.78, "PBEsol": 2.07}, {"member": "Nb", "note": "Its own record lists doubts.", "r²SCAN+rVV10": 1.7, "RPBE": 1.4, "PBEsol": 1.65}, {"member": "Ni", "note": "A reacted structure lies 1.2 eV lower in r²SCAN+rVV10. Its own record lists doubts.", "r²SCAN+rVV10": 0.58, "RPBE": 0.2}, {"member": "Pd", "note": "Its own record lists doubts.", "r²SCAN+rVV10": -0.31, "RPBE": -0.68, "PBEsol": -0.4}, {"member": "Pt", "note": "Its own record lists doubts.", "r²SCAN+rVV10": -0.47, "RPBE": -0.88, "PBEsol": -0.53}, {"member": "Re", "note": "A reacted structure lies 3.0 eV lower in r²SCAN+rVV10. Its own record lists doubts.", "r²SCAN+rVV10": 2.57, "RPBE": 2.17, "PBEsol": 2.52}, {"member": "Rh", "note": "The surface reacts, and a lower structure may well have been missed.", "r²SCAN+rVV10": -1.65, "RPBE": -1.65, "PBEsol": -1.58}, {"member": "Ta", "note": "Its own record lists doubts.", "r²SCAN+rVV10": 2.19, "RPBE": 1.82, "PBEsol": 2.05}, {"member": "Ti", "r²SCAN+rVV10": 1.08, "RPBE": 0.95, "PBEsol": 1.08}, {"member": "W", "note": "Its own record lists doubts.", "r²SCAN+rVV10": 2.88, "RPBE": 2.41, "PBEsol": 2.69}, {"member": "Zn", "r²SCAN+rVV10": 0.44, "RPBE": 0.16, "PBEsol": 0.36}], "agreement": {"margin": 0.04, "RPBE against r²SCAN+rVV10": {"on_each_member's_sign": {"agree": 17, "disagree": 0, "too_close_to_tell": 1}, "on_each_pair's_order": {"agree": 142, "disagree": 7, "too_close_to_tell": 4}, "mean_difference": -0.286, "mean_absolute_difference_as_percent_of_the_mean_size": 24.9, "mean_absolute_difference_in_changes_between_members_as_percent_of_their_mean_size": 11.7}, "PBEsol against r²SCAN+rVV10": {"on_each_member's_sign": {"agree": 15, "disagree": 0, "too_close_to_tell": 1}, "on_each_pair's_order": {"agree": 115, "disagree": 0, "too_close_to_tell": 5}, "mean_difference": -0.0675, "mean_absolute_difference_as_percent_of_the_mean_size": 7.7, "mean_absolute_difference_in_changes_between_members_as_percent_of_their_mean_size": 6.1}}}]}